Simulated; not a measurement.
{"property": "local vibrational modes of a defect", "host": "cubic BN", "formula": "BN", "defect": "Si on a site of B paired with an interstitial H", "symbol": "Si_B–H_i", "charge": "0", "space_group_of_the_host": "F-43m", "series": ["Local modes of an interstitial H paired with another defect, in cubic BN", "Local modes of Si_B–H_i in cubic BN, by charge", "Local modes of Si_B–H_i(0) across hosts"], "method": "Every value is calculated by DFT, and not measured, in the plane-wave PAW program VASP 6.6.1, and is in the meta-GGA r²SCAN unless it's under another method's name. The cell has 96 sites, on the lattice of r²SCAN in our DFT code, with one mean-value k-point, a cutoff of 500 eV and the PAW files B_GW, H_GW, N_GW_new and Si. Each run began with a rough one in PBEsol. The form and spin that it starts from were the lowest at this charge in HSE06, in a search of many sites, shapes and spins in our DFT code, on an earlier build, in which this charge is stable for some Fermi levels. That leaves out states whose carrier spreads into the host's bands. Such a search misses a lower form in about 4% of cases. r²SCAN relaxed that start, and moved each light atom (H#2 and Si#1) by ±0.02 Å along three axes. The other force constants began as the perfect supercell's in r²SCAN, with guessed springs for new bonds. Those that a local mode needs were then calculated, by further moves along it, until at least 95% of it lay along calculated moves. That analysis is by our own code. To compare methods, the screened hybrid HSE06 and the GGAs PBEsol and RPBE were each set to relax the defect in that cell, and to move it there along the highest of those modes, up to three (only the highest of a degenerate set), allowing for a small change in their shape. All keep that one lattice. Each method's own would change its values. There is no dispersion term, spin–orbit coupling, temperature or zero-point expansion of the lattice.", "lab_check": "For modes of H, r²SCAN passed a check against 43 measured lines, mostly stretches, in Si, Ge, III–V and II–VI compounds and oxides. Taking the anharmonic fundamental where one is given, it was 3.3% off on average and 12% at worst, and its changes between defects in one host were 15% off, with the right sign in all 61 that were over 3%. Ten of those stretches have only a harmonic value, which was 5% too high on average. With the same anharmonic shifts, HSE06 was about 4% off (mostly too high), PBEsol 6% (mostly too low) and RPBE 3%. For modes of heavier atoms, r²SCAN passed a check against 45 measured lines in semiconductors, with none in an oxide. It found no mode for one. Its harmonic values of the rest were 2.0% off on average and 9% at worst, and its changes between defects in one host were 8% off, with the right sign in 269 of the 270 that were over 3%. HSE06 was about 2% off, and PBEsol and RPBE 3 to 4% too low. Over both H and heavier atoms, 45 isotope shifts were 4.6% off. Most of the measured lines were read in abstracts, reviews and tables, and no mode in a gap of the host's bands was among them.", "known_error": "In 95 defects in oxides, nitrides and other crystals with wide gaps, a cell of about twice this size changed local modes by 0.5% on average and 2.6% at most, but for one that relaxed otherwise. A 2×2×2 k-mesh changed those of about 120 defects by 0.2% on average and 3% at most. Harder PAW files at 950 eV changed 115 defects' modes by 0.5% on average and 7% at most. Moving every atom changed three defects' by at most 0.2%. A mode near a band's edge can count as local in one cell and not in another, and one can be missed if it's weakly localised, above all in a gap, or if it lies mostly on a displaced neighbour. Under 1,000 cm⁻¹ HSE06's values, which come from its forces, are now and then rough. ", "definitions": "A local mode here lies outside the perfect crystal's phonon bands (over 1% above their top, or in a gap and 2.5% clear of them), and has at least 30% of its kinetic energy on the light atoms and their neighbours. The defect's other atoms may have modes of their own, which are given apart, and only where they were calculated and lie over 2% above the bands. The point group is that of the atoms within about 3 Å of the defect, to 0.05 Å. Modes that it makes degenerate are given as one, at their mean, since the cell's shape and its k-points can split them, and can lower the point group too. Wavenumbers are harmonic unless they're called anharmonic, and are for each element's commonest isotope. Whether a mode shows in infrared absorption or Raman scattering isn't calculated. A light atom's force constants and own wavenumbers are with every other atom held, along its three principal axes, and aren't lines of a spectrum. Its quartiles are those of the wavenumbers among which its kinetic energy along that axis is shared once all atoms move. Inside the host's bands these are rough, since they rest mostly on the perfect crystal's force constants, and are no sharp lines. A small v is a vacancy.", "structure_in_r²SCAN": {"shape": "One Si lies on a 4-fold site of B, with 1 H at 1.41 Å and 4 N at 1.71 to 1.76 Å. One H lies between the sites, with 1 Si at 1.41 Å, 3 B at 1.58 Å and 3 N at 1.86 Å. Those two atoms are 1.41 Å apart.", "point_group": "C3v", "atoms_Å": {"Si#1": "0.000 0.000 0.000", "H#2": "-0.817 -0.817 -0.817", "B#3": "0.081 -1.734 -1.734", "B#4": "-1.733 0.084 -1.737", "B#5": "-1.737 -1.738 0.084", "N#6": "-0.890 1.151 -0.899", "N#7": "1.149 -0.895 -0.896", "N#8": "-0.894 -0.899 1.150", "N#9": "1.014 1.014 1.015"}, "largest_force_left_eV/Å": 0.008}, "electrons_in_r²SCAN": {"net_spin_μB": 0, "least_gap_within_one_spin_at_the_k_point_eV": 4.28, "energies_of_other_net_spins_above_it_unrelaxed_eV": {"2 μB": 4.55}}, "top_of_the_host's_phonon_bands_in_r²SCAN": "1312 cm⁻¹, from the force constants of a perfect cell of 216 sites. Those lack the long-range field of the longest longitudinal optical waves, which may lie higher, or in a gap. Without that field a gap among the optical bands can also close, and a mode in it then isn't listed.", "local_modes": [{"r²SCAN_wavenumber_cm⁻¹": 2698, "degeneracy": 1, "lies": "106% above the host's phonon bands", "motion": "It mainly stretches Si#1–H#2.", "shares_of_its_kinetic_energy": {"H#2": 0.97}, "moves_for_a_longest_of_1": {"H#2": "-0.58 -0.58 -0.57"}, "changes_of_bonds_with_those_moves": {"Si#1–H#2": 1.02, "H#2–B#3": -0.33, "H#2–B#4": -0.34, "H#2–B#5": -0.34}, "direction_of_H#2's_move": "0° from a ⟨111⟩ direction", "isotopes_in_r²SCAN": [{"change": "D in place of H at H#2", "wavenumber_cm⁻¹": 1935, "shift_cm⁻¹": -762.7, "ratio_of_H's_to_D's": 1.394}], "by_method_cm⁻¹": {"r²SCAN": 2698, "HSE06": 2715, "PBEsol": 2587, "RPBE": 2632}, "methods'_range_as_%_of_their_mean": 4.8}, {"r²SCAN_wavenumber_cm⁻¹": 1843, "degeneracy": 2, "split_in_this_cell_into_cm⁻¹": [1845, 1842], "lies": "40% above the host's phonon bands", "shares_of_its_kinetic_energy": {"H#2": 0.92}, "isotopes_in_r²SCAN": [{"change": "D in place of H at H#2", "wavenumber_cm⁻¹": 1368, "shift_cm⁻¹": -475.8, "ratio_of_H's_to_D's": 1.348}], "by_method_cm⁻¹": {"r²SCAN": 1845, "HSE06": 1858, "PBEsol": 1789, "RPBE": 1812}, "methods'_range_as_%_of_their_mean": 3.8}], "light_atoms_in_r²SCAN": [{"atom": "H#2", "neighbours_Å": {"Si#1": 1.415, "B#3": 1.578, "B#4": 1.58, "B#5": 1.584}, "principal_axes": [{"axis": "-0.58 -0.58 -0.57", "force_constant_eV/Å²": 26.3, "own_wavenumber_cm⁻¹": 2665, "quartiles_cm⁻¹": [2700, 2700, 2700]}, {"axis": "-0.24 -0.56 0.80", "force_constant_eV/Å²": 11.8, "own_wavenumber_cm⁻¹": 1787, "quartiles_cm⁻¹": [1840, 1840, 1840]}, {"axis": "-0.78 0.60 0.19", "force_constant_eV/Å²": 11.8, "own_wavenumber_cm⁻¹": 1784, "quartiles_cm⁻¹": [1840, 1840, 1840]}], "harmonic_zero_point_energy_saved_by_D_meV": 111}, {"atom": "Si#1", "neighbours_Å": {"H#2": 1.415, "N#7": 1.71, "N#6": 1.71, "N#8": 1.712, "N#9": 1.757}, "principal_axes": [{"axis": "-0.58 -0.57 -0.58", "force_constant_eV/Å²": 49.2, "own_wavenumber_cm⁻¹": 691, "quartiles_cm⁻¹": [380, 540, 700]}, {"axis": "0.49 -0.82 0.31", "force_constant_eV/Å²": 47.3, "own_wavenumber_cm⁻¹": 678, "quartiles_cm⁻¹": [380, 540, 850]}, {"axis": "-0.65 -0.10 0.75", "force_constant_eV/Å²": 47.2, "own_wavenumber_cm⁻¹": 677, "quartiles_cm⁻¹": [360, 560, 870]}]}], "bonds_by_method_Å": {"Si#1–H#2": {"r²SCAN": 1.415, "HSE06": 1.415, "PBEsol": 1.436, "RPBE": 1.427}}, "host_crystal": {"primitive_cell_Å": ["1.8049 -1.8049 0.0000", "-1.8049 0.0000 -1.8049", "1.8049 1.8049 0.0000"], "supercell_matrices": {"96 sites": [[2, -2, 0], [4, 3, 3], [-2, 1, 3]]}}, "run_times": ["r²SCAN relaxation, force constants and local modes, in VASP, in the small cell (97 atoms): 621 s on 16 vCPUs (AMD EPYC).", "HSE06 relaxation and displacements, in VASP, in the small cell (97 atoms): 745 s on 16 vCPUs (AMD EPYC).", "PBEsol relaxation and displacements, in VASP, in the small cell (97 atoms): 178 s on 16 vCPUs (AMD EPYC).", "RPBE relaxation and displacements, in VASP, in the small cell (97 atoms): 156 s on 16 vCPUs (AMD EPYC).", "r²SCAN single point at another spin, in VASP, in the small cell (97 atoms): 231 s on 16 vCPUs (Intel Xeon)."]}